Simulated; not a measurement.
{"property": "migration barrier, by several methods", "host": "InGaAs2", "host_structure": "ordered zinc-blende", "defect": "interstitial Mn", "charge": 2, "unpaired_electrons": 5, "definition": "The highest point of the lowest path that was found on which the guest can travel without end in at least one direction, counted from the defect's lowest form (a form is a relaxed local minimum), at a fixed charge and spin. As for diffusion in equilibrium, the path needn't pass through that form, though a guest that starts there has to get out of it first. The guest may take a host atom's site while that atom stays beside it (within 3.3 Å for the lowest form, unless the path has a lower one, and about 4.7 Å on the way, or 0.3 Å more in the larger cell). It leaves out the energy to form the defect, and any trapping at others. That path is r²SCAN's, for travel within the (0 0 1) plane. A rough first look in r²SCAN tried the charges +2, +1 and 0, and set aside 0, for which it had no lowest form that held its carriers. This one was taken as the lowest of the rest over part of the gap. It needn't be the stable one at a given Fermi level.", "in_every_method": "The structures are r²SCAN's, in fixed supercells on the host's r²SCAN lattice, and the other methods' values are at those. A method shares the doubts of those that it builds on. There is no zero-point, thermal or spin–orbit term, and the two functionals have no added dispersion term. The number of unpaired electrons is held. A charged cell has a uniform background, and no correction, which would nearly cancel in a barrier.", "check_against_measurements": "The measured barriers were of guests and vacancies, mostly in silicon, all under 2.1 eV, and none of a halogen. RPA+ and CCSD(T) came no nearer than r²SCAN. The search can miss a lower form or path, which no later method would mend, and a measured barrier can include trapping or be along a harder direction.", "methods": [{"method": "r²SCAN", "program": "dft", "how": "Plane-wave PAW DFT, on the host's r²SCAN lattice, with the supercell fixed and all atoms free. Forms were relaxed from many starts and joined by climbing-image elastic bands, in r²SCAN at 420 eV, in 64 sites with 2×2×2 k-points. The search then went on from its low forms and hops in 144 sites with one mean-value k-point. In all it took 81 relaxations and 24 bands in r²SCAN. r²SCAN's barrier is from single points on the deciding structures, at 520 eV with 2×2×2 k-points. Those runs were made earlier, and aren't among the times below.", "known_error": "It missed 20 measured barriers in covalent semiconductors by 0.11 eV on average (at worst 0.75 too low).", "barrier_eV": 0.73}, {"method": "HSE06", "program": "dft", "how": "r²SCAN's value, plus the change from r²SCAN to HSE06 in self-consistent single points, in 64 sites at 520 eV with 2×2×2 k-points.", "known_error": "It missed 20 measured barriers in covalent semiconductors by 0.14 eV on average (at worst 0.76 too low).", "barrier_eV": 0.79}, {"method": "RPA+ on r²SCAN's orbitals", "program": "dft", "how": "r²SCAN's value, plus the change from r²SCAN to exact exchange with random-phase correlation and a local short-range correction, evaluated once on r²SCAN's orbitals. That is for the whole cell of 64 sites at 500 eV, without the cores' correlation, at the one k-point (½, ½, 0).", "known_error": "It missed 19 measured barriers in covalent semiconductors by 0.11 eV on average (at worst 0.78 too low). Another k-point moved its change by up to 0.24 eV in a test with a small gap, and by 0.03 or less in four others.", "barrier_eV": 0.76, "each_run_with_its_scf": ["53.1 minutes on 60 vCPUs, with 36 GiB", "48.5 minutes on 60 vCPUs, with 36 GiB"]}, {"method": "RPA+ on HSE06's orbitals", "program": "dft", "how": "HSE06's value, plus the change from HSE06 to exact exchange with random-phase correlation and a local short-range correction, evaluated once on HSE06's orbitals. That is for the whole cell of 64 sites at 500 eV, without the cores' correlation, at the one k-point (½, ½, 0).", "known_error": "It missed 20 measured barriers in covalent semiconductors by 0.11 eV on average (at worst 0.77 too low). Other k-points moved its change by up to 0.05 eV in five hops in Si and Ge.", "doubts": ["Some of these results are doubtful; see the notes after them."], "barrier_eV": 0.78, "each_run_with_its_scf": ["77.8 minutes on 60 vCPUs, with 66 GiB", "82.8 minutes on 60 vCPUs, with 66 GiB"], "notes_on_the_results": {"doubts": ["The program warned of gap_may_close, as given below."]}}, {"method": "CCSD(T) embedded in RPA+", "program": "dft", "how": "The value in RPA+ on HSE06's orbitals, plus the change when coupled cluster with singles, doubles and perturbative triples replaces it for a region around the defect, in the same cell and at the same k-point. It keeps about 8 to 11 virtual natural orbitals for each occupied one, with an MP2 correction for more. The rest of the crystal stays in RPA+.", "known_error": "It missed 20 measured barriers in covalent semiconductors by 0.11 eV on average (at worst 0.73 too low). A larger region or more virtual orbitals moved it by up to 0.03 eV in five simple closed-shell hops.", "why_null": "It wasn't run, since a region of whole shells, with all the nearest neighbours of the atoms that change, would have over about 33 occupied orbitals, the limit that was set for these machines' memory.", "barrier_eV": null}], "warnings_in_those_runs": {"gap_may_close": "In an SCF for embedding: The band gap may be spurious or overestimated because this calculation uses exact exchange with too few k-points."}, "structures": {"about": "r²SCAN's places in the smaller cell, in Å, of the atoms near the change, at the minimum and then at the saddle, where like atoms are paired by nearness. The saddle needn't lie beside the minimum, so the arrows needn't show a single hop, and an atom's periodic image may be nearer to the guest than the place that is shown.", "unit_cell_ang": [[4.153, 0.0, 0.0], [0.0, 4.153, 0.0], [0.0, 0.0, 5.924]], "supercell_ang": [[0.0, 0.0, 11.847], [8.305, 8.305, 5.924], [-8.305, 8.305, -5.924]], "atoms": ["Mn 0.00 0.00 0.00 → 1.13 0.00 -0.76", "As 2.12 0.00 1.39 → 2.14 0.00 1.49", "As 0.00 -2.12 -1.39 → -0.03 -2.11 -1.38", "As 0.00 2.12 -1.39 → -0.03 2.12 -1.38", "As -2.12 0.00 1.39 → -2.06 0.00 1.37", "Ga 2.14 -2.15 0.00 → 2.19 -2.26 0.08", "Ga 2.14 2.15 0.00 → 2.19 2.27 0.08", "In 0.00 0.00 -3.07 → -0.14 0.00 -3.21", "Ga -2.15 -2.15 0.00 → -2.11 -2.07 0.03", "Ga -2.15 2.15 0.01 → -2.11 2.08 0.03", "In 0.00 0.00 3.08 → -0.03 0.00 3.00"]}, "run_times": ["r²SCAN single point, in the DFT code, 2 runs (65 atoms): 84 to 101 s each on 16 vCPUs (AMD EPYC).", "HSE06 single point, in the DFT code, 2 runs (65 atoms): 486 to 488 s each on 16 vCPUs (AMD EPYC).", "RPA+ single point on r²SCAN's orbitals, in the DFT code, 2 runs (65 atoms): 2,912 to 3,185 s each on 60 vCPUs (Intel Xeon).", "RPA+ single point on HSE06's orbitals, in the DFT code, 2 runs (65 atoms): 4,671 to 4,970 s each on 60 vCPUs (Intel Xeon)."]}